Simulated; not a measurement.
{"series": "Selective deposition: Hf(NMe₂)₄ [tetrakis(dimethylamido)hafnium] on a layer of each inhibitor on bare CoSi₂(111), ending in a Si–Co–Si trilayer", "what_changes": "the inhibitor", "about": "These values are gathered from the members' own records, and the series may have further members that aren't given here. A pair of members is compared in the methods that have both. The methods disagree on it if two put it in opposite orders, each by more than any stated margin, and it's otherwise too close to tell if one is within that margin. Signs are counted likewise. A percentage is null where the mean size is within the margin. Agreement between methods doesn't show that they're right.", "quantities": [{"quantity": "the whole precursor's adsorption energy on the full layer, in eV", "methods_and_checks": ["Plane-wave PAW DFT on slabs in the DFT code. Learned potentials proposed the structures, r²SCAN+rVV10 converged them, and any other method is a single point on those. Energies have no zero-point terms. Each member has the fastest of its searched reactions, by transition-state theory at 250 °C and 10 Pa, so the sort can change along the series. A product can fall back until its by-product leaves, or until a further step uses it up, which is assumed to take a second. An H atom that splits off an arriving molecule on a metal is assumed not to return. The layer is one packing in a small periodic cell, on an ideal slab, and a missing molecule repeats in every cell. A real layer has a range of gaps, and boundaries and dirt, and can spread aside to make room. A co-reactant can also change it, as by hydrolysing a silane's remaining ligands. So these numbers don't say whether a real film grows. No barrier in a layer has been checked against a measurement. Forty cases on layers were searched again, from another seed and with twice the effort. In r²SCAN+rVV10, 76 bound states moved by 0.06 eV on average (5% of the binding), and three were lower by 0.2 to 0.9 eV. 126 reactions' tops moved by 0.15 eV (13% of their mean distance from the gas's level): 12 were lower by 0.2 to 1.3 eV, and 14 higher by 0.2 to 1.0. So the fastest rate at 250 °C moved over a hundredfold on 17 of 75 faces. Both searches share their potentials and their rules for sites, and can miss the same path. These are calculated steps on ideal slabs, and no forecast of whether or where a film grows, even where the methods agree. A rule that we built on such steps called 22 of 50 published cases of selective deposition rightly (44%), where always saying “no selectivity” gets 25."], "members": [{"member": "BuSH [butanethiol]", "r²SCAN+rVV10": -0.85, "rev-vdW-DF2": -0.73, "optB88-vdW": -1.12}]}, {"quantity": "the energy of the fastest reaction's top on the full layer, from the reactants, in eV", "methods_and_checks": ["Plane-wave PAW DFT on slabs in the DFT code. Learned potentials proposed the structures, r²SCAN+rVV10 converged them, and any other method is a single point on those. Energies have no zero-point terms. Each member has the fastest of its searched reactions, by transition-state theory at 250 °C and 10 Pa, so the sort can change along the series. A product can fall back until its by-product leaves, or until a further step uses it up, which is assumed to take a second. An H atom that splits off an arriving molecule on a metal is assumed not to return. The layer is one packing in a small periodic cell, on an ideal slab, and a missing molecule repeats in every cell. A real layer has a range of gaps, and boundaries and dirt, and can spread aside to make room. A co-reactant can also change it, as by hydrolysing a silane's remaining ligands. So these numbers don't say whether a real film grows. No barrier in a layer has been checked against a measurement. Forty cases on layers were searched again, from another seed and with twice the effort. In r²SCAN+rVV10, 76 bound states moved by 0.06 eV on average (5% of the binding), and three were lower by 0.2 to 0.9 eV. 126 reactions' tops moved by 0.15 eV (13% of their mean distance from the gas's level): 12 were lower by 0.2 to 1.3 eV, and 14 higher by 0.2 to 1.0. So the fastest rate at 250 °C moved over a hundredfold on 17 of 75 faces. Both searches share their potentials and their rules for sites, and can miss the same path. These are calculated steps on ideal slabs, and no forecast of whether or where a film grows, even where the methods agree. A rule that we built on such steps called 22 of 50 published cases of selective deposition rightly (44%), where always saying “no selectivity” gets 25."], "members": [{"member": "BuSH [butanethiol]", "note": "Hf(NMe₂)₄ → C₈H₂₃HfN₄* + H*, by C–H scission. Its top is a constrained structure, and no saddle. Its product has a HfC₈H₂₃N₄ with no bond to the face or the layer. Whether that would stay wasn't calculated. Somewhere on its path other bonds changed too, or an inhibitor was pushed up.", "rev-vdW-DF2": 1.38, "optB88-vdW": 1.02}]}, {"quantity": "the whole precursor's adsorption energy on the layer with one molecule missing, in eV", "methods_and_checks": ["Plane-wave PAW DFT on slabs in the DFT code. Learned potentials proposed the structures, r²SCAN+rVV10 converged them, and any other method is a single point on those. Energies have no zero-point terms. Each member has the fastest of its searched reactions, by transition-state theory at 250 °C and 10 Pa, so the sort can change along the series. A product can fall back until its by-product leaves, or until a further step uses it up, which is assumed to take a second. An H atom that splits off an arriving molecule on a metal is assumed not to return. The layer is one packing in a small periodic cell, on an ideal slab, and a missing molecule repeats in every cell. A real layer has a range of gaps, and boundaries and dirt, and can spread aside to make room. A co-reactant can also change it, as by hydrolysing a silane's remaining ligands. So these numbers don't say whether a real film grows. No barrier in a layer has been checked against a measurement. Forty cases on layers were searched again, from another seed and with twice the effort. In r²SCAN+rVV10, 76 bound states moved by 0.06 eV on average (5% of the binding), and three were lower by 0.2 to 0.9 eV. 126 reactions' tops moved by 0.15 eV (13% of their mean distance from the gas's level): 12 were lower by 0.2 to 1.3 eV, and 14 higher by 0.2 to 1.0. So the fastest rate at 250 °C moved over a hundredfold on 17 of 75 faces. Both searches share their potentials and their rules for sites, and can miss the same path. These are calculated steps on ideal slabs, and no forecast of whether or where a film grows, even where the methods agree. A rule that we built on such steps called 22 of 50 published cases of selective deposition rightly (44%), where always saying “no selectivity” gets 25."], "members": [{"member": "BuSH [butanethiol]", "r²SCAN+rVV10": -1.07, "rev-vdW-DF2": -0.99, "optB88-vdW": -1.39}]}, {"quantity": "the energy of the fastest reaction's top on the layer with one molecule missing, from the reactants, in eV", "methods_and_checks": ["Plane-wave PAW DFT on slabs in the DFT code. Learned potentials proposed the structures, r²SCAN+rVV10 converged them, and any other method is a single point on those. Energies have no zero-point terms. Each member has the fastest of its searched reactions, by transition-state theory at 250 °C and 10 Pa, so the sort can change along the series. A product can fall back until its by-product leaves, or until a further step uses it up, which is assumed to take a second. An H atom that splits off an arriving molecule on a metal is assumed not to return. The layer is one packing in a small periodic cell, on an ideal slab, and a missing molecule repeats in every cell. A real layer has a range of gaps, and boundaries and dirt, and can spread aside to make room. A co-reactant can also change it, as by hydrolysing a silane's remaining ligands. So these numbers don't say whether a real film grows. No barrier in a layer has been checked against a measurement. Forty cases on layers were searched again, from another seed and with twice the effort. In r²SCAN+rVV10, 76 bound states moved by 0.06 eV on average (5% of the binding), and three were lower by 0.2 to 0.9 eV. 126 reactions' tops moved by 0.15 eV (13% of their mean distance from the gas's level): 12 were lower by 0.2 to 1.3 eV, and 14 higher by 0.2 to 1.0. So the fastest rate at 250 °C moved over a hundredfold on 17 of 75 faces. Both searches share their potentials and their rules for sites, and can miss the same path. These are calculated steps on ideal slabs, and no forecast of whether or where a film grows, even where the methods agree. A rule that we built on such steps called 22 of 50 published cases of selective deposition rightly (44%), where always saying “no selectivity” gets 25."], "members": [{"member": "BuSH [butanethiol]", "note": "Hf(NMe₂)₄ → C₈H₂₃HfN₄* + H*, by C–H scission. Somewhere on its path other bonds changed too, or an inhibitor was pushed up.", "r²SCAN+rVV10": 0.1, "optB88-vdW": 0.2}]}]}